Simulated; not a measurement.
{"series": "The size of S on a site of O in crystals with a gap, at the charge +1", "what_changes": "the host", "about": "These values are gathered from the members' own records, and the series may have further members that aren't given here. A pair of members is compared in the methods that have both. The methods disagree on it if two put it in opposite orders, each by more than any stated margin, and it's otherwise too close to tell if one is within that margin. Signs are counted likewise. A percentage is null where the mean size is within the margin. Agreement between methods doesn't show that they're right.", "quantities": [{"quantity": "the relaxation volume with the Fermi level tied to the conduction band's edge, in Å³", "methods_and_checks": ["Plane-wave PAW DFT, from supercells' stresses, with each method on its own lattice. Against measurements, and as a share of their mean size, HSE06 missed the volumes of 12 dopants in Si, Ge, GaAs and diamond by 20% on average, the pressure shifts of 16 levels in Si, Ge, GaAs and InP by 19%, and the traceless dipoles of 6 defects in Si and diamond by 26%, with every clear sign right. Most of those levels' shifts are largely the band's own. No other host was checked, and so no oxide or nitride."], "members": [{"member": "rock-salt MgO", "HSE06": 26.5, "DD-r²SCAN": 26.3, "r²SCAN": 26.4}, {"member": "α-quartz", "note": "This volume may depend on the supercell."}]}]}